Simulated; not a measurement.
{"series": "Adsorption of NHx on hydroxylated rutile SnO₂(110), with 4.7 terminal OH and 4.7 bridging OH per nm²", "what_changes": "the number of H", "about": "These values are gathered from the members' own records, and the series may have further members that aren't given here. A pair of members is compared in the methods that have both. The methods disagree on it if two put it in opposite orders, each by more than any stated margin, and it's otherwise too close to tell if one is within that margin. Signs are counted likewise. A percentage is null where the mean size is within the margin. Agreement between methods doesn't show that they're right.", "quantities": [{"quantity": "adsorption energy, in eV", "methods_and_checks": ["Plane-wave PAW DFT, with one adsorbate in a periodic slab's cell. A learned potential proposed the poses, r²SCAN+rVV10 relaxed the best, and the other functionals took its lowest structure, which they relaxed again on metals and left as it was elsewhere, so another form may be lower in them. Each value is for the lowest structure found in which the adsorbate stays whole, counted from the clean slab and the free adsorbate, and is negative for binding. A member that reacted in every start, or in effect in its lowest structure, is missing. Reactions weren't searched for and no barrier was calculated, so a member with no remark on a lower product may be only metastable too. Members can also differ in their cell, as each one's coverage shows, and unlike surfaces in their slab's thickness and in how fully they're ended."], "members": [{"member": "N", "note": "0.8 per nm²; N bonded to the surface's O at 1.26 Å, hydrogen-bonded, with 1 O–H bond of the slab opened; on a denser k-mesh than usual; this state may have a partly filled band, so its energy may depend more than usual on the coverage; the search also met a lower product of a reaction, at -1.38 eV in r²SCAN+rVV10; that product may have a partly filled band, so its energy may depend more than usual on the coverage; its class is unchecked against measurements; its own record has a doubt", "r²SCAN+rVV10": -1.14, "rev-vdW-DF2": -1.84, "RPBE-D3": -1.68}, {"member": "NH2", "note": "0.8 per nm²; hydrogen-bonded; the search also met a lower product of a reaction, at -0.60 eV in r²SCAN+rVV10; that product may have a partly filled band, so its energy may depend more than usual on the coverage; its class is unchecked against measurements; its own record has a doubt", "r²SCAN+rVV10": -0.46, "rev-vdW-DF2": -0.47, "RPBE-D3": -0.4, "HSE06-D3": -0.42, "ωB97M-V": -0.38}, {"member": "NH3", "note": "0.8 per nm²; hydrogen-bonded; the search also met a lower product of a reaction, at -0.68 eV in r²SCAN+rVV10; its class is unchecked against measurements", "r²SCAN+rVV10": -0.59, "rev-vdW-DF2": -0.58, "RPBE-D3": -0.53, "HSE06-D3": -0.58, "ωB97M-V": -0.51}], "agreement": {"margin": 0.05, "all methods": {"on_each_member's_sign": {"agree": 3, "disagree": 0}, "on_each_pair's_order": {"agree": 3, "disagree": 0}}, "rev-vdW-DF2 against r²SCAN+rVV10": {"on_each_member's_sign": {"agree": 3, "disagree": 0}, "on_each_pair's_order": {"agree": 3, "disagree": 0}, "mean_difference": -0.233, "mean_absolute_difference_as_percent_of_the_mean_size": 32.9, "mean_absolute_difference_in_changes_between_members_as_percent_of_their_mean_size": 104.4}, "RPBE-D3 against r²SCAN+rVV10": {"on_each_member's_sign": {"agree": 3, "disagree": 0}, "on_each_pair's_order": {"agree": 3, "disagree": 0}, "mean_difference": -0.14, "mean_absolute_difference_as_percent_of_the_mean_size": 30.1, "mean_absolute_difference_in_changes_between_members_as_percent_of_their_mean_size": 88.2}, "HSE06-D3 against r²SCAN+rVV10": {"on_each_member's_sign": {"agree": 2, "disagree": 0}, "on_each_pair's_order": {"agree": 1, "disagree": 0}, "mean_difference": 0.025, "mean_absolute_difference_as_percent_of_the_mean_size": 4.8, "mean_absolute_difference_in_changes_between_members_as_percent_of_their_mean_size": 23.1}, "ωB97M-V against r²SCAN+rVV10": {"on_each_member's_sign": {"agree": 2, "disagree": 0}, "on_each_pair's_order": {"agree": 1, "disagree": 0}, "mean_difference": 0.08, "mean_absolute_difference_as_percent_of_the_mean_size": 15.2, "mean_absolute_difference_in_changes_between_members_as_percent_of_their_mean_size": 0.0}}}]}